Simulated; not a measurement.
{"film": "amorphous In₂O₃", "defect": "a doubly ionised oxygen vacancy", "series": "Oxygen vacancies in whole cells of amorphous In–Ga–Zn oxides, from film to film", "method": "Plane-wave PAW DFT in our DFT code, at the one k-point (¼, ¼, ¼) and at the film's own fixed lattice. r²SCAN found the structures, with the middle of a smooth cutoff at 330 eV in the searches and then at 540 eV. HSE06, DD-PBE0 and HISS are single points at those structures, at 510 eV. DD-PBE0 has 1/ε∞ = 0.243 of exact exchange, by the film's calculated ε∞, and HISS is a double range-separated hybrid. An even number of electrons was relaxed without spin, and then tested for a lower magnetic state in r²SCAN, but not in the hybrids. \"HSE06, relaxed\" has each structure converged again in HSE06. The search alone was at the k-point (½, ½, ½). A site is named by the metals about its O in the perfect film. A vacancy's site is the O's place that is left over when all O are matched to those by the least movement. The vacancy was relaxed at every O, and again with each near O halfway into it. Further starts came from a learned potential, which relaxed nine hard shakes at every O, and annealed the 16 lowest sites for 16 ps at up to 900 K. The neutral vacancy was relaxed at every O and about the lowest ionised forms, with metals drawn together, but had no anneal of its own, which may raise the level. A neutral form counts only if it keeps its electrons, though one that gives them to the conduction band may lie lower. A minimum or a hop wasn't kept if its atoms that move over 0.5 Å (16 or more, for a neutral form) form a chain across the cell, and so join their own images. A glass can relax for good when it's disturbed. So at low or limiting minima the defect was undone and the film relaxed, and any gain of over 0.05 eV was added back there, and at each minimum that is nearer to that film than to the first. That test can miss a gain, so a low site may still owe some of its depth to one. It can also find a gain that a form hadn't taken, which puts that form too high. A vacancy's O was put back in its own place and in other holes, 24 of them for the lowest sites. Hops between those minima were then tried in rounds, the likeliest to carry the flow first, by nudged elastic bands, and each saddle was converged and relaxed down both sides. It gets the lesser of their gains, and lies no lower than either. A converged elastic band also joins its own ends, at its top, and a low one that failed to was run longer, with twice the images. A band can step over a narrow saddle or a gain, or pass through a minimum or a hop that spans the cell, and so may join its ends too low. A minimum's chain across the cell was counted from the first film. But once the search had ended, up to two refused minima of charge +2 were tested further, if they lay over 0.05 eV under the lowest and had no chain as counted from a film that had relaxed for good. Each was kept if it stayed that low after more tests for a gain, and also after allowing for its change against plain vacancies in a cell four times as large. A gain that those tests found was also added back at any kept minimum that is nearer to its film than to every earlier one. The long-range barrier is the top of the lowest way that was found from a site to its own periodic image, over the cell's lowest site, without the zero-point energy. The diffusivity D is that of one defect in equilibrium on the whole periodic network, as the mean of three axes. The search aims at the lowest way in any direction, so D is often that of one channel, which repeats from cell to cell. Rates are from harmonic transition-state theory with quantum modes and no thermal expansion, times Skodje and Truhlar's tunnelling factor for a parabolic barrier. A prefactor is one saddle's rate divided by exp(−barrier/kT), so it includes the zero-point energy, which the barrier leaves out. Every method's rate has r²SCAN's prefactor, in which any other mode within 15 cm⁻¹ of zero counts as 15. The modes are the whole cell's, at the search's settings. A site's share of the time includes its vibrations' free energy, and a rate from the lowest site counts only for that site's share. Only the sites and saddles that matter most were converged at 540 eV, and have their own hybrids and modes. The rest keep the search's energies, moved as those moved on average, though a hybrid can reorder them by a few tenths of an eV. A linear fit of ours, of the hybrids' energies to interatomic distances, then picked any further minima of charge +2 that a hybrid might put under the lowest, and up to three of those were converged too. One was passed over if it lay in another relaxed film, or if its own or a neighbour's undoing showed a gain in r²SCAN, or by that fit one of over half its depth in a hybrid. No value is the fit's. It also picked saddles to converge, where their assumed heights made a hybrid's way across seem too low or too high. A step's free energy is never taken as lower than that of either end. Where unconverged minima more than halved D in that way, the weightiest were converged too. A missed hop would make D too low, and a missed deeper site too high. A real film also has rarer and deeper sites than one cell, and other defects that trap, so fewer defects should move more slowly there. A formation energy has the Fermi level at the same method's conduction edge, with the atoms at rest, counts O from ½O₂ and H from ½H₂, and has Kumagai and Oba's correction for a charge's images, as the mean over the cell's converged structures at that charge. The level is the Fermi level at which the lowest forms that were found at the two charges tie, wherever they lie in the cell. It's counted from that edge, so one in the gap is negative. D is the vacancy's, as the net flow of O that it carries, and not a tracer's. D at the edge is for the Fermi level at the conduction edge, if the ionised vacancy freely becomes the cell's lowest neutral one, which is assumed not to move. That one's hops would raise it, and a lower neutral form would lower it. It leaves out the charge +1, and the change in vibrations between those two. In, Ga and Zn count as bonded to O within 2.65, 2.35 and 2.5 Å, and to H within 2.45, 2.2 and 2.25. A bond to O is broken or made if it passes that by 0.15 Å on both sides.", "film's_making": "The film is modelled by 7 cubic, periodic and stoichiometric cells of 180 atoms, with no surface and no hydrogen of their own. A learned potential cooled each from a melt, at 30 K/ps from 1,900 to 700 K, at no pressure. Most compositions were cooled more slowly, but those like this one then tend to crystallise. 5 more of this film's cells were dropped for beginning to crystallise. r²SCAN relaxed the cells to zero pressure, though a cube keeps a shear stress of about 1 GPa, and aged them: it put a vacancy (neutral, and +2) or a proton at each O, or a hydride beside each metal atom, relaxed, undid that and relaxed again, and kept any form that was over 0.04 eV lower with no O–O or metal–metal bond. A wider search can still find lower ones. A sputtered or ALD film isn't made so, and its structure may differ.", "known_errors": "An ionised vacancy's change fills much of so small a cell, so one cell's figures are rough. In six cells of different compositions, r²SCAN's search went on with more starts at every O, about 65% more hops and a longer anneal at 1,000 K. That found a lower way across in three, by 0.10 to 0.32 eV, and moved the barrier by 0.13 eV (root mean square; 9%) and D at 300 °C by 0.9 of a decade. In 12 cells the lowest site and the two weightiest saddles were converged again in a cell eight times as large, in r²SCAN at the lower cutoff and with no new search. The heights of 19 saddles moved by 0.27 eV (root mean square; 19% of the mean barrier), and by up to 0.8, while 5 didn't converge. None of those cells was of lowered density. A minimum that is nearer to several relaxed films than to the first takes the greatest of their gains, which may be too much. At the search's own sites every method takes r²SCAN's gain, which the lowest has in about a third of the cells. Some of a site's depth in a hybrid may be a gain of the film's that r²SCAN lacks. The remaining tests were of single hops in such films. At the full cutoff and with opposite finite differences, 12 hops' r²SCAN prefactors moved by 0.08 of a decade (root mean square; 20%), but the harmonic approximation itself wasn't tested. At the same structures, 31 r²SCAN barriers differed in VASP by 0.05 eV (root mean square; 6%). Against the RPA at the same structures, 36 barriers of defects with H were on average 12% lower in r²SCAN, and 7 to 8% in HSE06 and DD-PBE0, while HISS's scattered by 12%. For 24 of bare vacancies, the root mean square difference was 5% in HSE06 and DD-PBE0, 10% in r²SCAN and 14% in HISS.", "lab_check": "We found no measured barrier or rate that is known to be this defect's, so these values are unchecked. Models of films' anneals and transistors' drift that were built on like calculations have missed their tests against measurements.", "cell": {"name": "cell 1", "atoms": "In72 O108", "side_Å": 13.46, "film's_density_g/cm³": 6.77, "defects_per_cm³": "4e+20"}, "search": "753 relaxations and 630 tried hops gave 535 minima and 333 saddles that were kept. Of those, 11 sites and 10 tops were converged at 540 eV and kept, which in r²SCAN at 300 °C have 71% of the defect's time and 69% of the resistance. The main ones are given.", "lowest_sites": [{"site": "O 107 (In4)", "film's_change": {"furthest_move": "O by 1.45 Å", "move_over_0.5_Å": "17 O and 6 In", "bonds_broken": "10 In–O", "bonds_made": "10 In–O"}, "over_the_lowest_eV": {"r²SCAN": 0.0, "HSE06": 0.04, "DD-PBE0": 0.03, "HISS": 0.16, "HSE06, relaxed": 0.04}, "share_of_the_defect's_time_in_r²SCAN": {"100 °C": "4%", "400 °C": "2%"}}, {"site": "O 173 (In4)", "film's_change": {"furthest_move": "O by 2.05 Å", "move_over_0.5_Å": "14 O and 4 In", "bonds_broken": "10 In–O", "bonds_made": "14 In–O"}, "over_the_lowest_eV": {"r²SCAN": 0.02, "HSE06": 0.23, "DD-PBE0": 0.21, "HISS": 0.65, "HSE06, relaxed": 0.23}, "share_of_the_defect's_time_in_r²SCAN": {"100 °C": "13%", "400 °C": "6%"}, "notes": ["Here or in a minimum beside it the film itself has relaxed for good, for which 0.43 eV, from the search, was added to every method's energy."]}, {"site": "O 172 (In4)", "film's_change": {"furthest_move": "O by 1.24 Å", "move_over_0.5_Å": "6 O and 1 In", "bonds_broken": "5 In–O", "bonds_made": "3 In–O"}, "over_the_lowest_eV": {"r²SCAN": 0.07, "HSE06": 0.0, "DD-PBE0": 0.0, "HISS": 0.0, "HSE06, relaxed": 0.0}, "share_of_the_defect's_time_in_r²SCAN": {"100 °C": "0%", "400 °C": "1%"}, "notes": ["The fit picked this site."]}], "lowest_way_across_in_r²SCAN": {"steps": 13, "sites": "O 158 (In3), O 78 (In4), O 158 (In3), O 176 (In4), O 173 (In4), O 108 (In4), O 158 (In3)"}, "long-range_barrier_eV": {"r²SCAN": 0.76, "HISS": 1.17, "HSE06, relaxed": 0.98}, "its_range_across_methods": {"eV": 0.4, "percent_of_their_mean": 42}, "plainly_relaxed_vacancies_over_the_lowest_site_in_r²SCAN_eV": {"least": 0.05, "median": 1.22}, "level_(+2/0)_between_the_lowest_forms,_from_the_conduction_edge_eV": {"r²SCAN": 0.72, "HSE06": 0.67, "DD-PBE0": 0.39, "HISS": 0.5, "HSE06, relaxed": 0.62}, "diffusivity": {"100 °C": {"log10_of_D_in_cm²/s": {"r²SCAN": -12.6, "HSE06": -13.6, "DD-PBE0": -13.6, "HISS": -16.2, "HSE06, relaxed": -13.7}, "range_in_decades": 3.6, "log10_of_D_at_the_edge": "the same"}, "200 °C": {"log10_of_D_in_cm²/s": {"r²SCAN": -10.4, "HSE06": -11.0, "DD-PBE0": -11.0, "HISS": -12.9, "HSE06, relaxed": -11.1}, "range_in_decades": 2.5, "log10_of_D_at_the_edge": "the same"}, "300 °C": {"log10_of_D_in_cm²/s": {"r²SCAN": -9.0, "HSE06": -9.3, "DD-PBE0": -9.4, "HISS": -10.8, "HSE06, relaxed": -9.4}, "range_in_decades": 1.8, "log10_of_D_at_the_edge": "the same"}, "400 °C": {"log10_of_D_in_cm²/s": {"r²SCAN": -8.0, "HSE06": -8.2, "DD-PBE0": -8.2, "HISS": -9.3, "HSE06, relaxed": -8.3}, "range_in_decades": 1.3, "log10_of_D_at_the_edge": "the same"}}, "Arrhenius_fit_of_D": {"activation_energy_eV": {"r²SCAN": 0.77, "HISS": 1.14, "HSE06, relaxed": 0.9}, "log10_of_D0_in_cm²/s": {"r²SCAN": -2.3, "HSE06": -1.5, "DD-PBE0": -1.6, "HISS": -0.8, "HSE06, relaxed": -1.5}}, "notes": ["In the search, the defect was undone at 73 minima of charge +2, and gains of up to 0.72 eV were added back at 116 of all 535. Without that, r²SCAN's barrier in the search would be 1.01 eV and not 0.77.", "Of the minima that the fit picked, 2 were converged and kept; 1 was passed over for a likely gain of the film's, which wasn't added back.", "The closing checks raised the way's top by 0.06 eV in r²SCAN, and no other way was tried after that.", "At 4 of the converged sites and tops the run in relaxed HSE06 failed or moved away, so the HSE06 single point stands in, plus the others' mean change on relaxing."], "run_times": ["rough r²SCAN relaxations of a search, in our DFT code, 253 runs (180 atoms): 8 to 51 s each on one H200.", "rough r²SCAN searches for saddles, from guesses or nudged elastic bands, with their descents, in our DFT code, 44 runs (179 atoms): 20 to 113 s each on one H100.", "rough r²SCAN searches for saddles, from guesses or nudged elastic bands, with their descents, in our DFT code, 166 runs (179 atoms): 30 to 207 s each on one H200.", "rough r²SCAN relaxations of a search, in our DFT code, 51 runs (180 atoms): 9 to 30 s each on one H100.", "rough r²SCAN nudged elastic bands with twice the images, and their saddles and descents, in our DFT code (179 atoms): 69 s on one H200.", "rough r²SCAN nudged elastic bands with twice the images, and their saddles and descents, in our DFT code (179 atoms): 37 s on one H100.", "rough r²SCAN relaxations of a search, in our DFT code, 24 runs (180 atoms): 59 to 508 s each on 8 vCPUs (AMD EPYC, Intel Xeon).", "r²SCAN relaxation and single point, in our DFT code, 9 runs (179 atoms): 12 to 19 s each on one H200.", "single points in HSE06, DD-PBE0, HISS, with the search for lower states, in our DFT code, 15 runs (179 atoms): 36 to 66 s each on one H200.", "HSE06 relaxation and single point, in our DFT code, 10 runs (179 atoms): 20 to 29 s each on one H200.", "the whole cell's rough r²SCAN force constants, by finite differences, in our DFT code, 17 runs (179 atoms): 130 to 172 s each on one H200.", "r²SCAN saddle search and single point, in our DFT code, 6 runs (179 atoms): 12 to 20 s each on one H200.", "HSE06 saddle search and single point, in our DFT code, 7 runs (179 atoms): 29 to 88 s each on one H200.", "HSE06 saddle search and single point, in our DFT code, 2 runs (179 atoms): 31 to 33 s each on one H100.", "r²SCAN saddle search and single point, in our DFT code, 3 runs (179 atoms): 306 to 633 s each on 8 vCPUs (AMD EPYC, Intel Xeon).", "single points in HSE06, DD-PBE0, HISS, with the search for lower states, in our DFT code, 6 runs (179 atoms): 38 to 56 s each on one H100.", "r²SCAN relaxation and single point, in our DFT code, 3 runs (179 atoms): 219 to 392 s each on 8 vCPUs (AMD EPYC, Intel Xeon).", "the molecule O₂ in each method, in our DFT code (2 atoms): 53 s on one H200.", "the whole cell's rough r²SCAN force constants, by finite differences, in our DFT code, 3 runs (179 atoms): 139 to 174 s each on one H100.", "HSE06 relaxation and single point, in our DFT code, 2 runs (179 atoms): 30 to 33 s each on one H100."]}